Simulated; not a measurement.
{"property": "segregation of a dopant, solute or vacancy to a planar fault", "host": "Al", "host_structure": "fcc", "fault": "top of the slip by 1/6[1 1 -2] on (1 1 1)", "guest": "In on a site of Al", "series": ["Guests on sites of Al at the top of the slip by 1/6[1 1 -2] on (1 1 1) in fcc Al"], "definition": "A segregation energy is that of the cell with the guest at a site, less that with it at the reference, 10.4 Å from the fault's middle. A negative one means that the fault binds the guest. The crystal has slipped by 0.62 of the vector, where its energy is highest, so a negative one lowers the barrier to slip.", "method": "r²SCAN, with plane waves and PAW, in a fixed periodic cell of 120 sites, in which the faults lie 23 Å apart and the guest 9.8 Å from its images. The learned potential PET-MAD, which knows no charge, relaxed 15 starts, with the guest or its neighbours pushed off each site. r²SCAN relaxed every atom, from each ideal site, keeping each start's symmetry, with each atomic plane's centre held sideways. The plane waves faded out smoothly about a cutoff of 360 eV, with Gaussian smearing of 0.2 eV, and energies are taken to zero width. It was relaxed on 4×4×2 k-points, and its energy is on 10×10×3. The DFT code's search for lower electronic states ran on each final structure, on the coarser mesh, and included magnetic ones. PBEsol and RPBE repeated the main sites as single points on r²SCAN's structures, at 300 and 300 eV. The structures were scaled by 1.005 for PBEsol and 1.018 for RPBE, which brings the pure host to that functional's own volume. There is no spin–orbit coupling, and no vibration or temperature. Neighbours are listed out to 3.45 Å, or to 1.22 times the nearest one's distance if that is more.", "known_errors": "These segregation energies haven't been checked against measurements. Wider or longer cells, or denser k-meshes, moved the energies of ten substitutional solutes in nonmagnetic elemental metals by 0.005 eV (5%) on average, and at most by 0.02. Larger cells weren't tried in compounds. A search with three times the starts and no symmetry changed one of 13 cases drawn at random, none of them an interstitial, by over 0.01 eV. That was Ni in TiN, by 0.06, which can leave its site in several directions. A metal's expansion is an estimate, corrected by the finer mesh's stress and a guessed stiffness, and can differ by 0.05 Å from its relaxed structure's.", "segregation_energy_on_the_site_nearest_the_fault's_middle_eV": {"r2SCAN": -0.103, "PBEsol": -0.097, "RPBE": -0.105}, "agreement": "The methods agree on the sign. They span 0.008, or 8% of their mean size.", "sites": [{"height_ang": -1.19, "segregation_energy_eV": {"r2SCAN": -0.103, "PBEsol": -0.097, "RPBE": -0.105}, "r2SCAN": {"without_the_guest": {"neighbours_ang": "2 Al at 2.783, 6 Al at 2.825, 3 Al at 2.832, 1 Al at 3.283"}, "neighbours_ang": "2 Al at 2.861, 2 Al at 2.879, 2 Al at 2.894, 2 Al at 2.902, 2 Al at 2.923, 1 Al at 2.929, 1 Al at 3.293", "move_off_the_site_ang": 0.03, "segregation_on_the_coarser_mesh_eV": -0.112}}, {"height_ang": -3.51, "segregation_energy_eV": {"r2SCAN": 0.003, "PBEsol": 0.0, "RPBE": -0.004}, "r2SCAN": {"without_the_guest": {"neighbours_ang": "9 Al at 2.824, 3 Al at 2.832"}, "neighbours_ang": "6 Al at 2.887, 3 Al at 2.905, 3 Al at 2.920", "move_off_the_site_ang": 0.0, "segregation_on_the_coarser_mesh_eV": -0.009}}, {"height_ang": -5.82, "segregation_energy_eV": {"r2SCAN": -0.007}, "r2SCAN": {"without_the_guest": {"neighbours_ang": "12 Al at 2.825"}, "neighbours_ang": "6 Al at 2.889, 6 Al at 2.906", "move_off_the_site_ang": 0.0, "segregation_on_the_coarser_mesh_eV": -0.019}}, {"height_ang": -8.12, "segregation_energy_eV": {"r2SCAN": 0.002}, "r2SCAN": {"without_the_guest": {"neighbours_ang": "12 Al at 2.826"}, "neighbours_ang": "6 Al at 2.889, 6 Al at 2.905", "move_off_the_site_ang": 0.0, "segregation_on_the_coarser_mesh_eV": -0.002}}, {"height_ang": -10.43, "role": "the reference", "stands_at_eV": 0.0, "r2SCAN": {"without_the_guest": {"neighbours_ang": "12 Al at 2.826"}, "neighbours_ang": "6 Al at 2.889, 6 Al at 2.905", "move_off_the_site_ang": 0.0}}], "change_in_the_fault's_energy_for_each_percent_of_those_sites_mJ_per_m2": {"about": "It's an estimate for dilute guests spread at random, with no segregation. One part sums the energies on the 6 atomic planes of Al nearest the fault, and is uncertain by about 0.7, from the reference alone. The other is from the fault's own stress, as each per cent changes the lattice by +0.2%, taken as alike along all axes.", "r2SCAN": -5.1, "its_parts": {"from_the_sites": -5.0, "from_the_lattice": -0.1}}, "relaxation_volume_at_the_reference_from_the_cell's_pressure_r2SCAN_ang3": 9.6, "clean_fault_r2SCAN": {"energy_mJ_per_m2": 218, "expansion_along_the_normal_ang": 0.09, "volume_for_each_site_ang3": 16.02}, "perfect_crystal_r2SCAN": {"space_group": "Fm-3m (225)", "unstrained_cell_to_which_the_indices_refer": {"a_ang": 3.995, "b_ang": 3.995, "c_ang": 3.995, "alpha": 90.0, "beta": 90.0, "gamma": 90.0}, "bulk_modulus_at_fixed_shape_and_sites_GPa": 92}, "structures_r2SCAN": {"about": "The atoms are those nearest the guest, in Å from it, with z along the fault's normal.", "cell_ang": [[8.475, -4.893, 0.0], [0.0, 9.786, 0.0], [-0.537, 1.321, 23.177]], "at_a_height_of_-1.19_ang": ["In 0.000 0.000 0.000", "Al -0.560 1.349 2.460", "Al 0.888 -1.159 2.460", "Al 1.438 -2.494 -0.012", "Al -1.441 2.492 -0.012", "Al 1.447 2.506 -0.035", "Al 2.894 0.000 -0.035", "Al -1.469 -2.503 -0.025", "Al -2.902 -0.020 -0.025", "Al -0.005 1.663 -2.404", "Al 1.438 -0.836 -2.404", "Al -1.450 -0.837 -2.404", "Al -1.965 -1.134 2.387", "Al 2.279 1.316 2.369", "Al -0.006 -3.252 -2.343", "Al -2.820 1.621 -2.343", "Al 2.811 1.623 -2.354", "Al -0.538 -3.568 2.370", "Al -3.359 1.319 2.370", "Al 0.868 3.765 2.371", "Al 3.694 -1.131 2.371", "Al -0.548 -0.317 4.713", "Al -1.959 3.778 2.383", "Al 2.293 -3.585 2.383", "Al 4.226 2.440 -0.032", "Al -0.008 4.893 -0.025", "Al 4.233 -2.453 -0.024", "Al -1.415 4.085 -2.354", "Al 2.830 -3.268 -2.354", "Al 4.244 -0.829 -2.360"], "at_the_reference": ["In 0.000 0.000 0.000", "Al 1.444 2.502 0.000", "Al 2.889 0.000 0.000", "Al -1.445 -2.502 0.000", "Al 1.444 -2.503 0.000", "Al -1.445 2.502 0.000", "Al -2.890 0.000 0.000", "Al 1.448 0.836 2.374", "Al -0.001 -1.672 2.374", "Al -1.448 0.836 2.374", "Al 1.447 -0.836 -2.378", "Al -1.448 -0.836 -2.377", "Al 0.000 1.671 -2.378", "Al 2.817 -1.627 2.313", "Al 0.000 3.254 2.313", "Al -2.818 -1.627 2.313", "Al 2.817 1.627 -2.317", "Al -0.001 -3.254 -2.317", "Al -2.818 1.627 -2.317", "Al 4.237 2.446 0.000", "Al 0.000 4.893 0.000", "Al 4.237 -2.447 0.000", "Al 2.837 3.267 2.320", "Al 1.411 -4.091 2.320", "Al -4.249 0.823 2.320", "Al -2.838 3.267 2.320", "Al 4.248 -0.823 -2.324", "Al -2.837 -3.267 -2.324", "Al -1.411 4.090 -2.324", "Al 2.837 -3.268 -2.324"]}, "run_times": ["r²SCAN relaxation of the perfect crystal, in the DFT code (1 atoms): 9 s on 8 vCPUs (AMD EPYC).", "r²SCAN single points of the perfect crystal, in the DFT code (10 atoms): 59 s on 8 vCPUs (AMD EPYC).", "r²SCAN relaxations and single points along a slip, in the DFT code, 2 runs (10 atoms): 62 to 598 s each on 16 vCPUs (AMD EPYC).", "a search of a guest's sites and forms on the learned potential PET-MAD (120 atoms): 62 s on 16 vCPUs (AMD EPYC).", "r²SCAN runs of the wide cell without a guest, in the DFT code, 2 runs (120 atoms): 150 to 200 s each on 16 vCPUs (AMD EPYC, Intel Xeon 6975P-C).", "r²SCAN relaxation and single point of a guest at one site, in the DFT code, 5 runs (120 atoms): 530 to 1,895 s each on 16 vCPUs (AMD EPYC, Intel Xeon).", "PBEsol search for the perfect crystal's volume, in the DFT code (1 atoms): 4 s on 8 vCPUs (AMD EPYC).", "PBEsol single points on r²SCAN's structures, in the DFT code, 3 runs (120 atoms): 308 to 352 s each on 16 vCPUs (AMD EPYC, Intel Xeon 6975P-C).", "RPBE search for the perfect crystal's volume, in the DFT code (1 atoms): 5 s on 8 vCPUs (AMD EPYC).", "RPBE single points on r²SCAN's structures, in the DFT code, 3 runs (120 atoms): 277 to 370 s each on 16 vCPUs (AMD EPYC, Intel Xeon)."]}